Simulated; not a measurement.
{"series": "Paramagnetic pairs with B on a site of C in 3C-SiC, at the charge +1", "what_changes": "its partner (a small v is a vacancy)", "about": "These values are gathered from the members' own records, and the series may have further members that aren't given here. A pair of members is compared in the methods that have both. The methods disagree on it if two put it in opposite orders, each by more than any stated margin, and it's otherwise too close to tell if one is within that margin. Signs are counted likewise. A percentage is null where the mean size is within the margin. Agreement between methods doesn't show that they're right.", "quantities": [{"quantity": "the principal hyperfine coupling of ¹³C, for the shell and along the axis where it's largest in HSE06, in MHz", "methods_and_checks": ["These are calculated by DFT in VASP, in HSE06, a dielectric-dependent PBE0, r²SCAN and PBEsol, all at HSE06's static structure, with no spin–orbit coupling. Even in the hybrids, a small isotropic part can be off by tens of per cent or more for that reason, as each record's tests on radicals show. Each cell has one k-point. For the same spin density a coupling goes as 1/S. Against measured couplings, HSE06's median error in size was 7% for nuclei other than transition-metal guests' own, which passed our check, and 39% for those, which missed it: d³ and d⁵ ions were too small, and the d⁷ and d⁸ ions of Co, Ni and Cu too large."], "members": [{"member": "B_C, S = 1/2", "note": "its own record has a further note; its spin is spread widely", "HSE06": 45.8}, {"member": "B_Si, S = 1/2", "note": "its own record has a further note; its spin is spread widely"}, {"member": "H_i, S = 1/2", "note": "its own record has a further note; its spin is spread widely", "HSE06": 26.0}, {"member": "N_C, S = 1/2", "note": "its own record has a further note", "HSE06": 35.8, "DD-PBE0": 32.7, "r²SCAN": 38.9}, {"member": "P_Si, S = 1/2", "note": "its own record has a further note; its spin is spread widely", "HSE06": 35.3}]}, {"quantity": "the principal hyperfine coupling of ²⁹Si, for the shell and along the axis where it's largest in HSE06, in MHz", "methods_and_checks": ["These are calculated by DFT in VASP, in HSE06, a dielectric-dependent PBE0, r²SCAN and PBEsol, all at HSE06's static structure, with no spin–orbit coupling. Even in the hybrids, a small isotropic part can be off by tens of per cent or more for that reason, as each record's tests on radicals show. Each cell has one k-point. For the same spin density a coupling goes as 1/S. Against measured couplings, HSE06's median error in size was 7% for nuclei other than transition-metal guests' own, which passed our check, and 39% for those, which missed it: d³ and d⁵ ions were too small, and the d⁷ and d⁸ ions of Co, Ni and Cu too large."], "members": [{"member": "B_C, S = 1/2", "note": "its own record has a further note; its spin is spread widely", "HSE06": 20.9}, {"member": "B_Si, S = 1/2", "note": "its own record has a further note; its spin is spread widely", "HSE06": 24.6}, {"member": "H_i, S = 1/2", "note": "its own record has a further note; its spin is spread widely", "HSE06": 21.6}, {"member": "N_C, S = 1/2", "note": "its own record has a further note", "HSE06": -53.9, "DD-PBE0": -48.5}, {"member": "P_Si, S = 1/2", "note": "its own record has a further note; its spin is spread widely", "HSE06": -35.6}]}]}